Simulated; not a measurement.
{"series": "The 180° wall on (10-10), the zigzag inversion boundary IDB*, in bulk ZnO that is strained across its polar axis", "what_changes": "the biaxial strain", "about": "These values are gathered from the members' own records, and the series may have further members that aren't given here. A pair of members is compared in the methods that have both. The methods disagree on it if two put it in opposite orders, each by more than any stated margin, and it's otherwise too close to tell if one is within that margin. Signs are counted likewise. A percentage is null where the mean size is within the margin. Agreement between methods doesn't show that they're right.", "quantities": [{"quantity": "the wall's energy, in mJ/m²", "methods_and_checks": ["Plane-wave PAW DFT at 0 K in the DFT code. r²SCAN+rVV10, r²SCAN and PBEsol each have their own structures, and the LDA and HSE06 are single points on the first's, scaled to their own lattices. No directly measured wall energy was found to check these against."], "members": [{"member": "−4%", "r²SCAN+rVV10": 238.0, "r²SCAN": 213.8, "PBEsol": 205.3, "LDA": 239.1, "HSE06": 182.8}, {"member": "−3%", "r²SCAN+rVV10": 224.9, "r²SCAN": 202.3, "PBEsol": 194.4, "LDA": 226.3, "HSE06": 173.1}, {"member": "−2%", "r²SCAN+rVV10": 211.5, "r²SCAN": 190.5, "PBEsol": 183.3, "LDA": 213.6, "HSE06": 163.6}, {"member": "−1%", "r²SCAN+rVV10": 198.0, "r²SCAN": 178.5, "PBEsol": 172.3, "LDA": 200.5, "HSE06": 154.0}, {"member": "0%", "r²SCAN+rVV10": 184.8, "r²SCAN": 167.3, "PBEsol": 161.4, "LDA": 187.8, "HSE06": 145.2}, {"member": "+1%", "r²SCAN+rVV10": 171.2, "r²SCAN": 155.9, "PBEsol": 150.5, "LDA": 174.9, "HSE06": 136.5}, {"member": "+2%", "r²SCAN+rVV10": 157.7, "r²SCAN": 144.6, "PBEsol": 139.9, "LDA": 162.1, "HSE06": 128.0}, {"member": "+3%", "r²SCAN+rVV10": 144.2, "r²SCAN": 133.3, "PBEsol": 129.4, "LDA": 149.3, "HSE06": 120.0}, {"member": "+4%", "r²SCAN+rVV10": 130.1, "r²SCAN": 121.8, "PBEsol": 118.8, "LDA": 136.2, "HSE06": 112.1}, {"member": "+5%", "r²SCAN+rVV10": 113.7, "r²SCAN": 109.1, "PBEsol": 107.3, "LDA": 121.9, "HSE06": 104.0}], "agreement": {"margin": 2.0, "all methods": {"on_each_member's_sign": {"agree": 10, "disagree": 0}, "on_each_pair's_order": {"agree": 45, "disagree": 0}}, "r²SCAN against r²SCAN+rVV10": {"on_each_member's_sign": {"agree": 10, "disagree": 0}, "on_each_pair's_order": {"agree": 45, "disagree": 0}, "mean_difference": -15.7, "mean_absolute_difference_as_percent_of_the_mean_size": 8.8, "mean_absolute_difference_in_changes_between_members_as_percent_of_their_mean_size": 15.5}, "PBEsol against r²SCAN+rVV10": {"on_each_member's_sign": {"agree": 10, "disagree": 0}, "on_each_pair's_order": {"agree": 45, "disagree": 0}, "mean_difference": -21.1, "mean_absolute_difference_as_percent_of_the_mean_size": 11.9, "mean_absolute_difference_in_changes_between_members_as_percent_of_their_mean_size": 20.6}, "LDA against r²SCAN+rVV10": {"on_each_member's_sign": {"agree": 10, "disagree": 0}, "on_each_pair's_order": {"agree": 45, "disagree": 0}, "mean_difference": 3.76, "mean_absolute_difference_as_percent_of_the_mean_size": 2.1, "mean_absolute_difference_in_changes_between_members_as_percent_of_their_mean_size": 5.2}, "HSE06 against r²SCAN+rVV10": {"on_each_member's_sign": {"agree": 10, "disagree": 0}, "on_each_pair's_order": {"agree": 45, "disagree": 0}, "mean_difference": -35.5, "mean_absolute_difference_as_percent_of_the_mean_size": 20.0, "mean_absolute_difference_in_changes_between_members_as_percent_of_their_mean_size": 36.1}}}, {"quantity": "the barrier to one step of the whole wall, in mJ/m²", "methods_and_checks": ["Plane-wave PAW DFT at 0 K in the DFT code. r²SCAN+rVV10, r²SCAN and PBEsol each have their own structures, and the LDA and HSE06 are single points on the first's, scaled to their own lattices. These barriers are for a periodic cell, and none has been checked against a measurement. In AlN eight defects' effects on one changed by 100% of their mean size, on average, in a cell of twice the area."], "members": [{"member": "−4%", "r²SCAN+rVV10": 410.4, "r²SCAN": 396.5, "PBEsol": 390.7, "LDA": 436.2, "HSE06": 389.3}, {"member": "−3%", "r²SCAN+rVV10": 360.9, "r²SCAN": 349.0, "PBEsol": 343.4, "LDA": 384.9, "HSE06": 342.9}, {"member": "−2%", "r²SCAN+rVV10": 315.5, "r²SCAN": 308.5, "PBEsol": 302.6, "LDA": 337.7, "HSE06": 301.3}, {"member": "−1%", "r²SCAN+rVV10": 274.5, "r²SCAN": 268.1, "PBEsol": 264.2, "LDA": 295.3, "HSE06": 264.6}, {"member": "0%", "note": "In r²SCAN: The band didn't fully converge, and the largest force at its top is 0.01 eV/Å. In PBEsol: The band didn't fully converge, and the largest force at its top is 0.01 eV/Å. The band may rise 0.02 eV (6% of its height) higher between two of its images.", "r²SCAN+rVV10": 237.4, "r²SCAN": 232.5, "PBEsol": 230.3, "LDA": 256.6, "HSE06": 232.1}, {"member": "+1%", "r²SCAN+rVV10": 203.5, "r²SCAN": 201.1, "PBEsol": 199.6, "LDA": 221.1, "HSE06": 201.9}, {"member": "+2%", "r²SCAN+rVV10": 172.2, "r²SCAN": 172.0, "PBEsol": 171.5, "LDA": 188.6, "HSE06": 174.7}, {"member": "+3%", "r²SCAN+rVV10": 142.7, "r²SCAN": 145.0, "PBEsol": 145.2, "LDA": 158.4, "HSE06": 149.7}, {"member": "+4%", "r²SCAN+rVV10": 113.8, "r²SCAN": 118.8, "PBEsol": 120.0, "LDA": 129.5, "HSE06": 125.7}, {"member": "+5%", "r²SCAN+rVV10": 84.3, "r²SCAN": 92.0, "PBEsol": 94.5, "LDA": 99.1, "HSE06": 99.2}], "agreement": {"margin": 2.0, "all methods": {"on_each_member's_sign": {"agree": 10, "disagree": 0}, "on_each_pair's_order": {"agree": 45, "disagree": 0}}, "r²SCAN against r²SCAN+rVV10": {"on_each_member's_sign": {"agree": 10, "disagree": 0}, "on_each_pair's_order": {"agree": 45, "disagree": 0}, "mean_difference": -3.17, "mean_absolute_difference_as_percent_of_the_mean_size": 2.7, "mean_absolute_difference_in_changes_between_members_as_percent_of_their_mean_size": 6.5}, "PBEsol against r²SCAN+rVV10": {"on_each_member's_sign": {"agree": 10, "disagree": 0}, "on_each_pair's_order": {"agree": 45, "disagree": 0}, "mean_difference": -5.32, "mean_absolute_difference_as_percent_of_the_mean_size": 3.9, "mean_absolute_difference_in_changes_between_members_as_percent_of_their_mean_size": 9.3}, "LDA against r²SCAN+rVV10": {"on_each_member's_sign": {"agree": 10, "disagree": 0}, "on_each_pair's_order": {"agree": 45, "disagree": 0}, "mean_difference": 19.2, "mean_absolute_difference_as_percent_of_the_mean_size": 8.3, "mean_absolute_difference_in_changes_between_members_as_percent_of_their_mean_size": 3.5}, "HSE06 against r²SCAN+rVV10": {"on_each_member's_sign": {"agree": 10, "disagree": 0}, "on_each_pair's_order": {"agree": 45, "disagree": 0}, "mean_difference": -3.38, "mean_absolute_difference_as_percent_of_the_mean_size": 4.6, "mean_absolute_difference_in_changes_between_members_as_percent_of_their_mean_size": 11.6}}}]}